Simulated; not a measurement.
{"property": "binding of a point defect to a dislocation", "host": "Pt", "host_structure": "fcc", "dislocation": "1/2⟨110⟩ 60° dislocation", "burgers_vector": "1/2⟨110⟩, 2.77 Å long", "line": "⟨110⟩", "glide_plane": "{111}", "defect": "Zr in place of Pt", "series": ["Substitutes for Pt, and its vacancy, at the 1/2⟨110⟩ 60° dislocation in Pt, by defect", "Zr in place of Pt at the dislocations of Pt, by dislocation", "Substitutional Zr at the 1/2⟨110⟩ 60° dislocation in fcc elements, by host"], "definition": "The defect's energy in the perfect crystal less that at its best place found at the core, each over the same cell without it, so that a positive value means attraction. The defect is defined by the atoms added and removed, and may take any shape.", "cell": "A periodic cell of 630 atoms, 8.3 Å long along the line, has two straight dislocations of opposite sign. Each lies 22 Å from the nearest other, and the cell was strained to cancel its mean normal stresses across the line, which leaves shear stresses of up to 0.9 GPa. Like dislocations repeat every 42 Å on a glide plane, which makes a split or spread core narrower than a lone one. One dislocation takes the defect.", "method": "Plane-wave PAW DFT in our DFT code, at 0 K, with no vibrations or spin–orbit coupling. Every run has a cutoff of 330 eV (the middle of its fade, and below the program's default for many elements), with our DFT code's larger frozen core for Pt, and Gaussian smearing of 0.25 eV. PBEsol relaxed the structures, at its own lattice. The values in r²SCAN and RPBE are single points on those, scaled to each one's own volume. Each supercell's energy follows our DFT code's search for lower electronic states, magnetic ones included. The reference is a perfect supercell of 243 atoms with the same length along the line. Forces are under 0.02 eV/Å, with the atoms over 11 Å across the line from the defect held, on a 1×1×2 k-mesh that is shifted by a quarter step. Half-shifted meshes of 2×2×8 and 3×3×8 in the two cells, run from the same moments with no new search, change PBEsol's binding by -0.02 eV, which is added to each method's value. They also decide between places within 0.08 eV.", "search": "At the core the learned potential PET-MAD made 37 relaxations, from unlike sites and from random leaps. DFT relaxed 6 structures: the lowest of those and some sites picked for their strain or bonding. The perfect crystal was searched likewise, with 1 in DFT.", "known_errors": "This kind of calculation narrowly missed its check against measurements. r²SCAN gave 9 of 13 bindings within a factor of 1.5 (median error 18%), while H in Al, N in Fe, O in Ta and Ag in Al were 36 to 70% too weak. Differences between like cases had 13 of 16 signs right, but a median error of 53%, where 50% was allowed. That covers only the hosts Al, Fe, Ni, Cu, Ag, Ta and W. In a test with embedded-atom potentials, this cell bound a vacancy 15% more strongly in Al and 26% more strongly in Cu than a cell over twice as wide. In 5 DFT repeats, a line at least half as long again changed the binding by 0.015 eV (3%) on average. In 11 random cases, a search twice as wide and from another seed changed none by over 0.03 eV (3%). On nine bindings in Al, Cu, Mo and W, eight of them in smaller cells, r²SCAN in VASP differed by 0.012 eV (2%) on average, and by at most 0.035 eV (9%). On 27 in Al, Nb and Ta it differed by 0.029 eV (4%) on average, and most for Fe, whose moments differed too: by 0.12 eV (14%) in Ta, and by 0.23 eV in Nb, where our DFT code found no binding. In 58 tests of r²SCAN, PBEsol and RPBE on small cells, these settings gave forces within 0.5% of those at 600 eV with the default cores.", "binding_energy_eV": {"PBEsol": 0.28, "r²SCAN": 0.25, "RPBE": 0.23}, "agreement": "All find attraction. They span 0.05 eV, or 20% of their mean size.", "by_place": {"about": "PBEsol's binding at each unlike place that it relaxed, on the relaxations' mesh, plus the finer meshes' change of the best place's binding. So the other rows can be 0.1 eV off.", "columns": ["x from the core's middle (Å)", "y", "the clean site's volume (% over the crystal's)", "nearest atoms", "binding (eV)"], "rows": [[-2.6, 4.0, 2.7, "12 Pt at 2.71–2.93 Å", 0.28], [1.0, 1.9, 7.7, "12 Pt at 2.72–3.28 Å", 0.27], [-4.2, 1.9, 5.8, "13 Pt at 2.70–3.20 Å", 0.26], [-7.7, -11.7, -0.2, "12 Pt at 2.75–2.80 Å", -0.04, "between the dislocations"], [2.6, -0.2, -0.4, "12 Pt at 2.65–2.91 Å", -0.36], [-2.1, -0.3, -1.8, "12 Pt at 2.64–3.07 Å", -0.47]]}, "structures_in_PBEsol": {"about": "Of the main states. Atoms are given in Å from the guest, with z along the line, and at the core y normal to {111}. The crystal's nearest neighbours are 2.77 Å apart. A Löwdin charge depends on its basis, and suits only a comparison of the two places.", "clean_core": {"atoms_unlike_the_crystal's_by_common_neighbour_analysis_in_2.77_ang_of_line": {"hcp": 4, "other": 3}}, "at_the_core": {"ang_from_the_core's_middle": 4.8, "side": "away from the extra half-plane (stretched)", "clean_site's_Voronoi_volume_percent_over_the_crystal's": 2.7, "nearest_atoms": "12 Pt at 2.71–2.93 Å", "ang_off_its_site": 0.1, "host_atoms_that_moved_over_0.3_bonds": 0, "Lowdin_charge_e": 0.16, "moment_added_to_the_cell_muB": 0.0, "atoms": ["Zr 0.00 0.00 0.00", "Pt 1.01 -2.15 1.32", "Pt 0.01 0.05 2.74", "Pt 0.01 0.07 -2.76", "Pt -1.79 -2.11 -0.06", "Pt 0.99 -2.13 -1.49", "Pt -0.82 2.30 -1.33", "Pt 1.65 2.27 0.13", "Pt -0.82 2.29 1.44", "Pt -2.50 0.13 1.37", "Pt -2.49 0.13 -1.40", "Pt 2.55 0.09 -1.31", "Pt 2.54 0.09 1.46", "Pt -1.75 -2.10 2.71", "Pt 1.66 2.27 -2.64", "Pt -1.74 -2.09 -2.83", "Pt 1.65 2.27 2.91", "Pt -3.30 2.38 0.05", "Pt 3.55 -2.07 0.00"]}, "in_the_perfect_crystal": {"nearest_atoms": "12 Pt at 2.75–2.78 Å", "ang_off_its_site": 0.0, "host_atoms_that_moved_over_0.3_bonds": 0, "Lowdin_charge_e": 0.1, "moment_added_to_the_cell_muB": 0.0, "atoms": ["Zr 0.00 0.00 0.00", "Pt 0.00 0.00 -2.75", "Pt 0.00 0.00 2.75", "Pt -1.60 -2.26 0.00", "Pt 1.60 2.26 0.00", "Pt 2.40 0.00 -1.38", "Pt -2.40 0.00 1.39", "Pt 0.80 -2.26 -1.38", "Pt -0.80 2.27 1.39", "Pt -0.80 2.26 -1.39", "Pt -2.40 0.00 -1.39", "Pt 0.80 -2.26 1.39", "Pt 2.40 0.00 1.39", "Pt 1.60 2.26 -2.77", "Pt -1.60 -2.26 -2.77", "Pt -1.60 -2.26 2.77", "Pt 1.60 2.26 2.77", "Pt -3.20 2.27 0.00", "Pt 3.20 -2.27 0.00"]}}, "run_times": ["PBEsol relaxation of the host alone in the dipole's cell, with a search for lower electronic states, in our DFT code (630 atoms): 167 s on one H200.", "a search of a defect's sites and shapes, with the learned potential PET-MAD, 2 runs (243 to 630 atoms): 107 to 202 s each on 16 vCPUs (Intel Xeon).", "PBEsol relaxation of the defect in the dipole's cell, with a search for lower electronic states, in our DFT code, 6 runs (630 atoms): 163 to 182 s each on one H100.", "PBEsol single point of the host alone in the dipole's cell, on a finer mesh, in our DFT code (630 atoms): 90 s on one H200.", "PBEsol single point of the defect in the dipole's cell, on a finer mesh, in our DFT code, 3 runs (630 atoms): 179 to 183 s each on one H100.", "r²SCAN single point of the defect in the dipole's cell, with a search for lower electronic states, in our DFT code (630 atoms): 284 s on one H100.", "r²SCAN single point of the host alone in the dipole's cell, with a search for lower electronic states, in our DFT code (630 atoms): 267 s on one H100.", "RPBE single point of the defect in the dipole's cell, with a search for lower electronic states, in our DFT code (630 atoms): 144 s on one H100.", "RPBE single point of the host alone in the dipole's cell, with a search for lower electronic states, in our DFT code (630 atoms): 136 s on one H100.", "PBEsol relaxation of the host alone in the perfect supercell, with a search for lower electronic states, in our DFT code (243 atoms): 576 s on 16 vCPUs (AMD EPYC).", "PBEsol relaxation of the defect in the perfect supercell, with a search for lower electronic states, in our DFT code (243 atoms): 27 s on one H100.", "PBEsol single point of the host alone in the perfect supercell, on a finer mesh, in our DFT code (243 atoms): 25 s on one H200.", "PBEsol single point of the defect in the perfect supercell, on a finer mesh, in our DFT code (243 atoms): 30 s on one H100.", "r²SCAN single point of the defect in the perfect supercell, with a search for lower electronic states, in our DFT code (243 atoms): 42 s on one H100.", "r²SCAN single point of the host alone in the perfect supercell, with a search for lower electronic states, in our DFT code (243 atoms): 1,167 s on 16 vCPUs (AMD EPYC).", "RPBE single point of the defect in the perfect supercell, with a search for lower electronic states, in our DFT code (243 atoms): 24 s on one H100.", "RPBE single point of the host alone in the perfect supercell, with a search for lower electronic states, in our DFT code (243 atoms): 668 s on 16 vCPUs (AMD EPYC)."]}